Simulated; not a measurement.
{"material": "Pm-3m TbMg(100) on I-42d AgAlS₂(101)", "family": "metals on semiconductors and insulators", "design": {"substrate": "AgAlS2", "film": "TbMg", "fit": 1}, "method": "One abrupt interface between two stoichiometric slabs in vacuum, at 0 K, with the film strained to the substrate. Each crystal was relaxed beforehand in r²SCAN+rVV10 in VASP. The learned potential PET-MAD ranked its faces and endings, and with D3 chose the arrangement, and but for a ferromagnet set the film's thinning and inner displacements and each slab's far face, which DFT holds as they are. r²SCAN+rVV10 in our DFT code (PAW, 480 eV, dipole correction) relaxed up to 6 Å on each side of the interface, and the same atoms of each slab alone, for up to three pairs of endings. The values are those of the pair with the highest work of separation less what its two cuts cost in the potential. Band edges are those of the unstrained bulk crystals in HSE06, plus any spin–orbit shift from r²SCAN in VASP, lined up by the atoms' potentials in each slab's middle, and followed to the interface along any field there.", "check_against_measurements": {"summary": "The barriers were compared with published measurements on 249 pairs, whatever face was measured and with a pair's two barriers related by its measured gap, and were 0.45 eV off for electrons and 0.53 for holes (root mean square), with the largest misses on wide gaps. Their differences between two substrates under one metal beat predicting none, though for electrons only narrowly without the gaps of over 5 eV, but those between two metals on one substrate didn't: they were 0.44 eV off against 0.38, though 70% of those measured at 0.2 eV or more had the right sign. The works were compared with those of 62 pairs, mostly from liquid drops on ceramics or glass and then raised by 28% (the median by which the solid metals' calculated surface energies exceed their liquids' measured surface tensions), and were 0.76 J/m² too high on average, most of all on nitrides, SiC and diamond, and their differences were worse than predicting none (1.04 against 0.54 J/m²). The dipole is unchecked. Where two metals' barriers were calculated to differ by 0.65 eV or more, the measured difference was typically a third of that, so a ranking of metals is the calculation's, and may not hold in real contacts. The 25 electron barriers that were calculated at 0.6 eV or less, with 1.5 eV or more for holes, were 0.5 eV too low on average. About a fifth of the library was added after this comparison: most of its magnets, ordered alloys and semimetals, every crystal of over 24 atoms, and those with Pr, Nd or a noble gas. Eleven electron barriers with those metals, seven of them Cr's, were then 0.77 eV off, or 0.43 without Cr on BN, which was 2.2 eV too low. Three more were stopped unfinished.", "properties": {"electron barrier": {"bar": "missed, with an error in a change of substrate of 0.63 eV, against a bar of 0.40 and 1.31 for predicting no change", "least_change_taken_as_resolved": "0.65 eV"}, "hole barrier": {"bar": "missed, with an error in a change of substrate of 0.80 eV, against a bar of 0.40 and 1.71 for predicting no change", "least_change_taken_as_resolved": "0.8 eV"}}, "failed": {"a barrier's change between two metals on one substrate": "an error of 0.44 eV, against a bar of 0.40 and 0.38 for predicting no change", "work of separation": "an error in a change of 1.04 J/m², against a bar of 0.45 and 0.54 for predicting no change"}}, "warnings": ["The 4f electrons of Tb are held in the core, as for a trivalent atom.", "Nothing tests whether the two crystals would react, or whether this interface could be grown. Other faces, endings or oxygen contents can give very different values."], "caution": "Some of these results are doubtful; see the notes after them.", "substrate": {"formula": "AgAlS2", "space_group": "I-42d", "lattice_lengths_A": [5.707, 5.707, 10.278], "face": "(101)", "cells_in_the_ending": 1, "outer_planes_before_relaxing": "Ag, S at 0.6 Å, Ag at 1.2 Å, S at 2.1 Å", "hse06_gap_eV": 3.19, "spin_orbit_coupling_included": true, "bare_ionisation_energy_eV": 6.63, "bare_electron_affinity_eV": 3.44}, "film": {"formula": "TbMg", "space_group": "Pm-3m", "lattice_lengths_A": [3.788, 3.788, 3.788], "face": "(100)", "cells_in_the_ending": 1, "outer_planes_before_relaxing": "Tb, Mg at 1.9 Å", "bare_work_function_eV": 2.93}, "fit": "9 cells of TbMg(100) on 4 of AgAlS₂(101), with [001] along [010], in 134.2 Å² and 200 atoms; the film is strained by +3.4% and +0.4% in the plane and −2.2% along its normal", "values": {"electron_barrier_eV": 0.75, "hole_barrier_eV": 2.44, "work_of_separation_J_per_m2": 2.61, "shortest_distance_across_A": 2.53, "interface_dipole_eV": -1.27}, "standard_errors": {}, "definitions": {"electron_barrier_eV": "The substrate's conduction edge less the Fermi level.", "hole_barrier_eV": "The Fermi level less the substrate's valence edge.", "work_of_separation_J_per_m2": "The energy to part the interface into two relaxed slabs, with the film still strained.", "shortest_distance_across_A": "The shortest distance between an atom of the substrate and one of the film.", "interface_dipole_eV": "How far joining raises the film's levels against the substrate's, from where a common vacuum level puts them."}, "search": ["the learned potential PET-MAD, with D3's dispersion, relaxed 32 placings of 4 pairs of endings, and has a work of separation of 2.64 J/m² for this one", "AgAlS₂ ends, before relaxing and in one cell of its face, in Ag, S at 0.6 Å, Ag at 1.2 Å, S at 2.1 Å", "TbMg ends, before relaxing and in one cell of its face, in Tb, Mg at 1.9 Å", "the potential has no spin, and was given Y in place of Tb"], "other_endings": ["in the same DFT with AgAlS₂ ending in S, Al at 0.4 Å, S at 1.0 Å, Al at 1.7 Å, which ranks 0.70 J/m² behind: electron barrier 0.53 eV, hole barrier 2.66 eV, dipole −1.39 eV and work of separation 1.91 J/m²", "in the same DFT with TbMg ending in Mg, Tb at 1.9 Å, which ranks 0.94 J/m² behind: electron barrier 1.16 eV, hole barrier 2.03 eV, dipole −0.99 eV and work of separation 1.68 J/m²"], "bonding": "shortest distance across 2.53 Å (Mg–S, the film's atom first); contacts within 1.17 times their covalent radii and 0.7 Å of both atoms' shortest: Mg–S 0.7 per nm² at 2.53 Å, Tb–S 11.2 per nm² at 2.58–3.21 Å, Mg–Ag 4.5 per nm² at 2.81–3.34 Å, Tb–Ag 18.6 per nm² at 2.88–3.18 Å", "structure": {"cell_A": [[-11.415, 0.0, 0.0], [0.0, -11.756, 0.0], [0.0, 0.0, 48.0]], "symbols": "S Al S Al S Ag S Ag S Al S Al S Ag S Ag S Al S Al S Ag S Ag S Al S Al S Ag S Ag S Al S Al S Ag S Ag S Al S Al S Ag S Ag S Al S Al S Ag S Ag S Al S Al S Ag S Ag S Al S Al S Ag S Ag S Al S Al S Ag S Ag S Al S Al S Ag S Ag S Al S Al S Ag S Ag S Al S Al S Ag S Ag S Al S Al S Ag S Ag S Al S Al S Ag S Ag S Al S Al S Ag S Ag Mg Tb Mg Tb Mg Tb Mg Tb Mg Tb Mg Tb Mg Tb Mg Tb Mg Tb Mg Tb Mg Tb Mg Tb Mg Tb Mg Tb Mg Tb Mg Tb Mg Tb Mg Tb Mg Tb Mg Tb Mg Tb Mg Tb Mg Tb Mg Tb Mg Tb Mg Tb Mg Tb Mg Tb Mg Tb Mg Tb Mg Tb Mg Tb Mg Tb Mg Tb Mg Tb Mg Tb", "substrate_atoms": 128, "positions_from_the_learned_potential_A": [[-4.35, -5.53, 7.46], [-5.34, -3.91, 8.47], [-4.48, -1.9, 8.26], [-5.73, -0.21, 9.01], [-7.25, -4.28, 9.53], [-2.99, -2.29, 10.27], [-1.16, -0.62, 10.94], [-5.7, -4.68, 11.52], [-4.28, -2.74, 12.41], [-5.71, -1.05, 12.81], [-7.39, -5.11, 13.43], [-2.85, -3.3, 14.06], [-1.43, -1.6, 14.46], [-5.71, -5.54, 15.3], [-4.03, -3.73, 15.93], [-5.71, -1.91, 16.55], [-7.13, -5.85, 17.4], [-2.85, -4.16, 17.8], [-1.68, -2.34, 18.42], [-2.85, -0.52, 19.05], [-4.28, -4.71, 19.45], [-5.71, -2.77, 20.29], [-4.03, -0.96, 20.92], [-2.99, -5.09, 21.67], [-7.23, -3.19, 22.31], [-2.87, -1.37, 22.83], [-4.66, -5.46, 23.79], [-5.99, -3.65, 24.09], [-4.54, -1.9, 24.39], [-8.75, -6.34, 24.8], [-7.13, -3.74, 26.14], [-3.18, -11.53, 26.25], [-1.49, -11.4, 7.46], [-2.49, -9.78, 8.47], [-1.62, -7.78, 8.26], [-2.88, -6.08, 9.01], [-4.39, -10.16, 9.53], [-0.14, -8.17, 10.27], [-9.72, -6.5, 10.94], [-2.85, -10.56, 11.52], [-1.43, -8.62, 12.41], [-2.85, -6.93, 12.81], [-4.53, -10.99, 13.43], [0.0, -9.17, 14.06], [-9.99, -7.48, 14.46], [-2.85, -11.42, 15.3], [-1.18, -9.6, 15.93], [-2.85, -7.79, 16.55], [-4.28, -11.73, 17.4], [-11.42, -10.03, 17.8], [-10.24, -8.22, 18.42], [0.0, -6.4, 19.05], [-1.43, -10.59, 19.45], [-2.85, -8.65, 20.29], [-1.18, -6.83, 20.92], [-0.09, -11.01, 21.54], [-4.09, -8.86, 22.42], [-0.1, -7.29, 22.83], [-1.6, -11.39, 23.49], [-2.92, -9.63, 24.27], [-1.42, -7.8, 24.61], [-5.28, -10.8, 24.64], [-3.58, -7.61, 26.98], [-10.71, -7.67, 26.37], [-10.05, -5.53, 7.46], [-11.05, -3.91, 8.47], [-10.18, -1.9, 8.26], [-0.02, -0.21, 9.01], [-1.54, -4.28, 9.53], [-8.7, -2.29, 10.27], [-6.87, -0.62, 10.94], [-11.41, -4.68, 11.52], [-9.99, -2.74, 12.41], [0.0, -1.05, 12.81], [-1.68, -5.11, 13.43], [-8.56, -3.3, 14.06], [-7.13, -1.6, 14.46], [0.0, -5.54, 15.3], [-9.74, -3.73, 15.93], [-0.0, -1.91, 16.55], [-1.43, -5.85, 17.4], [-8.56, -4.16, 17.8], [-7.39, -2.34, 18.42], [-8.56, -0.52, 19.05], [-9.99, -4.71, 19.45], [0.0, -2.77, 20.29], [-9.74, -0.96, 20.92], [-8.62, -5.13, 21.5], [-1.51, -3.17, 22.6], [-8.54, -1.43, 22.72], [-10.37, -5.37, 23.31], [-11.35, -3.53, 24.2], [-9.95, -1.78, 24.44], [-3.34, -3.82, 25.88], [-11.21, -3.85, 26.57], [-7.39, -11.44, 26.32], [-7.2, -11.4, 7.46], [-8.2, -9.78, 8.47], [-7.33, -7.78, 8.26], [-8.58, -6.08, 9.01], [-10.1, -10.16, 9.53], [-5.84, -8.17, 10.27], [-4.02, -6.5, 10.94], [-8.56, -10.56, 11.52], [-7.13, -8.62, 12.41], [-8.56, -6.93, 12.81], [-10.24, -10.99, 13.43], [-5.71, -9.17, 14.06], [-4.28, -7.48, 14.46], [-8.56, -11.42, 15.3], [-6.88, -9.6, 15.93], [-8.56, -7.79, 16.55], [-9.99, -11.73, 17.4], [-5.71, -10.03, 17.8], [-4.53, -8.22, 18.42], [-5.71, -6.4, 19.05], [-7.13, -10.59, 19.45], [-8.56, -8.65, 20.29], [-6.88, -6.83, 20.92], [-5.5, -10.72, 21.44], [-10.14, -8.94, 22.17], [-5.6, -7.23, 22.72], [-7.32, -11.38, 23.17], [-8.62, -9.6, 23.64], [-7.02, -8.13, 24.19], [-0.21, -0.07, 25.97], [-9.84, -10.07, 25.44], [-7.49, -7.76, 26.67], [-11.09, -3.77, 40.54], [-9.19, -5.73, 38.65], [-11.09, -3.77, 36.77], [-9.19, -5.73, 34.94], [-11.09, -3.77, 33.08], [-9.17, -5.72, 31.26], [-11.1, -3.76, 29.51], [-9.15, -5.5, 27.66], [-3.48, -3.77, 40.54], [-1.58, -5.73, 38.65], [-3.48, -3.77, 36.77], [-1.58, -5.73, 34.94], [-3.48, -3.77, 33.08], [-1.59, -5.69, 31.23], [-3.58, -3.88, 29.31], [-1.58, -5.82, 27.25], [-7.29, -3.77, 40.54], [-5.39, -5.73, 38.65], [-7.29, -3.77, 36.77], [-5.38, -5.73, 34.94], [-7.29, -3.77, 33.08], [-5.41, -5.69, 31.27], [-7.2, -3.65, 29.45], [-5.4, -5.68, 27.24], [-11.09, -11.61, 40.54], [-9.19, -1.81, 38.65], [-11.09, -11.6, 36.77], [-9.19, -1.81, 34.94], [-11.09, -11.6, 33.08], [-9.2, -1.77, 31.16], [-11.24, -0.02, 29.27], [-9.26, -1.91, 27.16], [-3.48, -11.61, 40.54], [-1.58, -1.81, 38.65], [-3.48, -11.6, 36.77], [-1.58, -1.81, 34.94], [-3.48, -11.6, 33.08], [-1.63, -1.83, 31.26], [-3.42, -11.61, 29.25], [-1.65, -2.04, 27.61], [-7.29, -11.61, 40.54], [-5.39, -1.81, 38.65], [-7.29, -11.6, 36.77], [-5.38, -1.81, 34.94], [-7.29, -11.6, 33.08], [-5.32, -1.78, 31.21], [-7.2, -0.04, 29.25], [-5.33, -1.78, 27.15], [-11.09, -7.69, 40.54], [-9.19, -9.65, 38.65], [-11.09, -7.69, 36.77], [-9.19, -9.64, 34.94], [-11.09, -7.69, 33.08], [-9.2, -9.68, 31.29], [-11.14, -7.56, 29.34], [-9.24, -9.75, 27.94], [-3.48, -7.69, 40.54], [-1.58, -9.65, 38.65], [-3.48, -7.69, 36.77], [-1.58, -9.64, 34.94], [-3.48, -7.69, 33.08], [-1.56, -9.66, 31.17], [-3.5, -7.61, 29.51], [-1.55, -9.44, 27.37], [-7.29, -7.69, 40.54], [-5.39, -9.65, 38.65], [-7.29, -7.69, 36.77], [-5.38, -9.64, 34.94], [-7.29, -7.69, 33.08], [-5.4, -9.71, 31.2], [-7.2, -7.62, 29.39], [-5.26, -9.63, 27.5]], "relaxed_positions_A": [[-4.35, -5.53, 7.46], [-5.34, -3.91, 8.47], [-4.48, -1.9, 8.26], [-5.73, -0.21, 9.01], [-7.25, -4.28, 9.53], [-2.99, -2.29, 10.27], [-1.16, -0.62, 10.94], [-5.7, -4.68, 11.52], [-4.28, -2.74, 12.41], [-5.71, -1.05, 12.81], [-7.39, -5.11, 13.43], [-2.85, -3.3, 14.06], [-1.43, -1.6, 14.46], [-5.71, -5.54, 15.3], [-4.03, -3.73, 15.93], [-5.71, -1.91, 16.55], [-7.13, -5.85, 17.4], [-2.85, -4.16, 17.8], [-1.68, -2.34, 18.42], [-2.85, -0.52, 19.05], [-4.28, -4.71, 19.45], [-5.71, -2.77, 20.29], [-4.03, -0.96, 20.92], [-2.97, -5.08, 21.7], [-7.19, -3.17, 22.34], [-2.88, -1.39, 22.85], [-4.62, -5.45, 23.75], [-5.96, -3.67, 24.13], [-4.5, -1.93, 24.44], [-8.83, -6.32, 24.9], [-7.1, -3.78, 26.18], [-3.22, -11.48, 26.3], [-1.49, -11.4, 7.46], [-2.49, -9.78, 8.47], [-1.62, -7.78, 8.26], [-2.88, -6.08, 9.01], [-4.39, -10.16, 9.53], [-0.14, -8.17, 10.27], [-9.72, -6.5, 10.94], [-2.85, -10.56, 11.52], [-1.43, -8.62, 12.41], [-2.85, -6.93, 12.81], [-4.53, -10.99, 13.43], [0.0, -9.17, 14.06], [-9.99, -7.48, 14.46], [-2.85, -11.42, 15.3], [-1.18, -9.6, 15.93], [-2.85, -7.79, 16.55], [-4.28, -11.73, 17.4], [-11.42, -10.03, 17.8], [-10.24, -8.22, 18.42], [0.0, -6.4, 19.05], [-1.43, -10.59, 19.45], [-2.85, -8.65, 20.29], [-1.18, -6.83, 20.92], [-0.14, -11.05, 21.59], [-4.08, -8.88, 22.43], [-0.1, -7.3, 22.83], [-1.63, -11.41, 23.55], [-2.88, -9.61, 24.32], [-1.45, -7.76, 24.57], [-5.3, -10.71, 24.74], [-3.57, -7.64, 27.05], [-10.83, -7.7, 26.37], [-10.05, -5.53, 7.46], [-11.05, -3.91, 8.47], [-10.18, -1.9, 8.26], [-0.02, -0.21, 9.01], [-1.54, -4.28, 9.53], [-8.7, -2.29, 10.27], [-6.87, -0.62, 10.94], [-11.41, -4.68, 11.52], [-9.99, -2.74, 12.41], [0.0, -1.05, 12.81], [-1.68, -5.11, 13.43], [-8.56, -3.3, 14.06], [-7.13, -1.6, 14.46], [0.0, -5.54, 15.3], [-9.74, -3.73, 15.93], [0.0, -1.91, 16.55], [-1.43, -5.85, 17.4], [-8.56, -4.16, 17.8], [-7.39, -2.34, 18.42], [-8.56, -0.52, 19.05], [-9.99, -4.71, 19.45], [0.0, -2.77, 20.29], [-9.74, -0.96, 20.92], [-8.59, -5.1, 21.5], [-1.47, -3.14, 22.61], [-8.53, -1.42, 22.74], [-10.36, -5.38, 23.27], [-11.29, -3.54, 24.2], [-9.93, -1.77, 24.45], [-3.4, -3.86, 26.03], [-11.28, -3.86, 26.54], [-7.42, -11.43, 26.36], [-7.2, -11.4, 7.46], [-8.2, -9.78, 8.47], [-7.33, -7.78, 8.26], [-8.58, -6.08, 9.01], [-10.1, -10.16, 9.53], [-5.84, -8.17, 10.27], [-4.02, -6.5, 10.94], [-8.56, -10.56, 11.52], [-7.13, -8.62, 12.41], [-8.56, -6.93, 12.81], [-10.24, -10.99, 13.43], [-5.71, -9.17, 14.06], [-4.28, -7.48, 14.46], [-8.56, -11.42, 15.3], [-6.88, -9.6, 15.93], [-8.56, -7.79, 16.55], [-9.99, -11.73, 17.4], [-5.71, -10.03, 17.8], [-4.53, -8.22, 18.42], [-5.71, -6.4, 19.05], [-7.13, -10.59, 19.45], [-8.56, -8.65, 20.29], [-6.88, -6.83, 20.92], [-5.5, -10.72, 21.46], [-10.15, -8.96, 22.15], [-5.57, -7.23, 22.72], [-7.31, -11.36, 23.17], [-8.59, -9.58, 23.6], [-7.05, -8.06, 24.13], [-0.08, 0.04, 26.19], [-9.75, -10.01, 25.42], [-7.45, -7.82, 26.66], [-11.11, -3.78, 40.54], [-9.21, -5.74, 38.64], [-11.11, -3.78, 36.77], [-9.21, -5.74, 34.94], [-11.11, -3.78, 33.08], [-9.19, -5.72, 31.29], [-11.14, -3.75, 29.54], [-9.22, -5.61, 27.75], [-3.5, -3.78, 40.54], [-1.6, -5.74, 38.64], [-3.5, -3.78, 36.77], [-1.6, -5.74, 34.94], [-3.5, -3.78, 33.08], [-1.6, -5.67, 31.25], [-3.56, -3.83, 29.37], [-1.6, -5.83, 27.43], [-7.3, -3.78, 40.54], [-5.4, -5.74, 38.64], [-7.3, -3.78, 36.77], [-5.4, -5.74, 34.94], [-7.3, -3.78, 33.08], [-5.44, -5.68, 31.27], [-7.22, -3.67, 29.48], [-5.42, -5.72, 27.45], [-11.11, -11.62, 40.54], [-9.21, -1.82, 38.64], [-11.11, -11.61, 36.77], [-9.21, -1.82, 34.94], [-11.11, -11.61, 33.08], [-9.2, -1.8, 31.18], [-11.21, -0.03, 29.34], [-9.25, -1.95, 27.23], [-3.5, -11.62, 40.54], [-1.6, -1.82, 38.64], [-3.5, -11.61, 36.77], [-1.6, -1.82, 34.94], [-3.5, -11.61, 33.08], [-1.63, -1.84, 31.3], [-3.44, -11.67, 29.36], [-1.66, -1.97, 27.62], [-7.3, -11.62, 40.54], [-5.4, -1.82, 38.64], [-7.3, -11.61, 36.77], [-5.4, -1.82, 34.94], [-7.3, -11.61, 33.08], [-5.34, -1.8, 31.22], [-7.27, -0.02, 29.32], [-5.34, -1.73, 27.25], [-11.11, -7.7, 40.54], [-9.21, -9.66, 38.64], [-11.11, -7.7, 36.77], [-9.21, -9.65, 34.94], [-11.11, -7.7, 33.08], [-9.21, -9.68, 31.29], [-11.14, -7.58, 29.46], [-9.28, -9.71, 27.94], [-3.5, -7.7, 40.54], [-1.6, -9.66, 38.64], [-3.5, -7.7, 36.77], [-1.6, -9.65, 34.94], [-3.5, -7.7, 33.08], [-1.57, -9.69, 31.21], [-3.54, -7.61, 29.58], [-1.6, -9.5, 27.63], [-7.3, -7.7, 40.54], [-5.4, -9.66, 38.64], [-7.3, -7.7, 36.77], [-5.4, -9.65, 34.94], [-7.3, -7.7, 33.08], [-5.42, -9.74, 31.23], [-7.24, -7.65, 29.45], [-5.27, -9.66, 27.62]], "largest_force_eV_per_A": 0.027}, "notes_on_the_results": {"known_limit": "The crystals have begun to react or mix, which the values include, where atoms have lost at least half of their shortest bonds to their own crystal and are bonded to the other: 3 S of AgAlS₂ (from Ag to Tb), 1 S of AgAlS₂ (from Ag to Mg) and 1 Ag of AgAlS₂ (from S to Mg). Against measurements of liquid metals on crystals with a gap, this method's works of separation did worse than predicting no change. They are those of ideal, clean faces, and can be many times the measured ones, above all on diamond, SiC and nitrides. Where our DFT code holds a lanthanide's 4f shell in the core, it uses pslibrary's PAW files with an added f projector. That projector was set by agreement with VASP, so a repeat in VASP isn't wholly independent. Where a line on other endings gives only their values, their warnings weren't printed. Such an ending may have a field, charge in its bands, next to no gap or rearranged atoms, as about half of those in a test of junctions did. Our DFT code often warns that a k-mesh, which is shifted off Γ, lacks the crystal's symmetry. For 107 bulk crystals with that warning, the HSE06 gaps were within 0.1 eV of VASP's. Its effect on the slabs is untested.", "warnings": ["The interface has rearranged, moving an atom of Ag in AgAlS₂ by 2.8 Å. The work includes that, and another search could end elsewhere."]}, "run_times": ["structure search with the learned potential PET-MAD and D3 (200 atoms): 438 s on 16 vCPUs (AMD EPYC).", "r²SCAN+rVV10 potentials and edges of a bulk crystal in our DFT code (8 atoms): 5 s on 16 vCPUs (AMD EPYC).", "HSE06 band edges of a bulk crystal in our DFT code (8 atoms): 9 s on 16 vCPUs (AMD EPYC).", "r²SCAN+rVV10 relaxation of a slab in our DFT code, 7 runs (72 to 200 atoms): 38 to 1,663 s each on 16 vCPUs (AMD EPYC).", "r²SCAN+rVV10 single point of a slab in our DFT code, 3 runs (200 atoms): 395 to 659 s each on 60 vCPUs (AMD EPYC).", "r²SCAN+rVV10 single point of a slab in our DFT code, 4 runs (72 to 128 atoms): 56 to 198 s each on 16 vCPUs (AMD EPYC)."]}